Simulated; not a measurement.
{"formula": "BaBi2F12", "space_group": "P-1", "property": "orbital make-up of the electronic states", "method": {"name": "r²SCAN+rVV10, with Löwdin's projections of the states", "program": "our DFT code", "known_error": "In our tests on 61 crystals, our DFT code and VASP agreed within 0.05 eV on a centre and 1 point on a share nine times in ten, but another choice of orbitals often changes a share by 10 to 60% of itself, and typically moves a centre by 0.1 eV, or by 0.3 for an early metal's d and 0.7 for a metal's p."}, "notes": ["Our DFT code projects the states on free atoms' orbitals, made orthogonal by Löwdin's method, and our own script averages over energy, so counts and shares are approximate.", "A shell's centre is the mean energy of the middle 80% of its filled states, over all its element's atoms, and its marks are the means around their 10% and 90% points. Its count includes its share of the bonds, so a formally empty shell has one too.", "What a shell has below the lowest energy that is counted, as in the 2s bands of N, O and F, is left out, so its count can be short.", "Energies are from the valence-band top, and states are counted down to −12 eV, or −17 for Ba 5p and Bi 6s. A shell may have gaps between its marks, so its centre is a mean and needn't be a level. Weight in a distant band can pull a mark far out, and the centre too.", "The shares of the highest filled and the lowest empty state are means over any states that are degenerate with them. Those within 0.3 eV can differ, since a flatter band nearby can outweigh that state.", "The rest of the states lies in shells that aren't named, such as most elements' outer s, or in no orbital, as between the atoms. Most metals' empty p shells aren't projected on, so their neighbours' counts and shares take in part of that weight.", "The empty d shell of Ba is projected on for the shares, and not for the counts.", "The d shell of Ba is wide enough to take in part of the neighbours' states, so its weight in the filled states can be too high.", "These states are calculated without spin–orbit coupling, which would split Ba 5p and Bi 6p.", "The remaining notes are on the crystal's structure and ground state.", "The gap of a halide in r²SCAN+rVV10 is typically 25 to 35% too narrow, by our tests."], "caution": "The crystal's structure or ground state is in some doubt; see the notes after the results.", "structure": {"cell": {"a": 4.957, "b": 4.97, "c": 9.002, "alpha": 102.12, "beta": 91.42, "gamma": 97.22}, "sites": [["Ba", "1a", 0, 0, 0], ["Bi", "2i", 0.4047, 0.3083, 0.7122], ["F", "2i", 0.1116, 0.4605, 0.8519], ["F", "2i", 0.1667, 0.9466, 0.7056], ["F", "2i", 0.2351, 0.406, 0.5352], ["F", "2i", 0.2933, 0.8642, 0.3908], ["F", "2i", 0.3693, 0.3193, 0.2177], ["F", "2i", 0.4555, 0.7808, 0.0888]], "relaxed_in": "r²SCAN+rVV10", "starting_structure": "a guess, made by putting other elements into another crystal's structure, and relaxing or resizing it with learned potentials"}, "values": {"filled_shells": {"Ba 5p": {"electrons_per_atom": 6.0, "centre_eV": -8.17, "lower_mark_eV": -8.3, "upper_mark_eV": -6.8}, "Bi 6s": {"electrons_per_atom": 0.9, "centre_eV": -7.44, "lower_mark_eV": -7.9, "upper_mark_eV": -7.3}, "Bi 6p": {"electrons_per_atom": 0.8, "centre_eV": -3.07, "lower_mark_eV": -3.4, "upper_mark_eV": -1.9}, "F 2p": {"electrons_per_atom": 5.6, "centre_eV": -1.16, "lower_mark_eV": -3.3, "upper_mark_eV": -0.2}}, "shares_within_0.3_eV_of_the_valence_band_top_percent": {"F 2p": 99, "the rest": 1}, "shares_within_0.3_eV_of_the_conduction_band_bottom_percent": {"F 2p": 51, "Bi 6s": 36, "Bi 6p": 1, "the rest": 12}, "shares_of_the_highest_filled_state_percent": {"F 2p": 99, "the rest": 1}, "shares_of_the_lowest_empty_state_percent": {"F 2p": 49, "Bi 6s": 34, "the rest": 16}}, "ground_state": {"method": "r²SCAN+rVV10", "program": "our DFT code", "energy_above_hull_meV_per_atom": 0, "magnetic_order": "none"}, "notes_on_the_results": {"notes": ["The highest energy at which Ba 5p holds most of the states is −8.06 eV, and the next band begins 0.45 eV above that.", "The remaining notes are on the crystal's structure and ground state.", "Learned potentials relaxed some other structures of this formula and put them higher, and DFT didn't calculate them, so one may still be lower."]}, "run_times": {"this_property": ["Our DFT code, r²SCAN+rVV10 single point with density of states, 2 runs (15 atoms, 75 k-points, 924-point k-mesh for the density of states): 38 to 41 s each on 16 vCPUs (AMD EPYC).", "Of these, the runs added for the analysis of the shells (methods run: r²SCAN+rVV10) used 11 vCPU-minutes.", "Of these, the runs added for the analysis of the band edges (methods run: r²SCAN+rVV10) used 10 vCPU-minutes.", "A calculation may also rest on runs that weren't added for it."]}}